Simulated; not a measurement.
{"material": "P3₁21 BiPO₄(10-10) on P2₁/m V₂O₅(001)", "family": "junctions of semiconductors and insulators", "design": {"substrate": "V2O5", "film": "BiPO4", "fit": 1}, "method": "One abrupt interface between two stoichiometric slabs in vacuum, at 0 K, with the film strained to the substrate. Indices are on the axes of each space group's standard setting. Each crystal was relaxed beforehand in r²SCAN+rVV10 in VASP. The learned potential PET-MAD ranked its faces and endings, and with D3 chose the arrangement, and but for magnetic metals and some other magnets set the film's thinning and inner displacements and each slab's far face, which DFT holds as they are. r²SCAN+rVV10 in our DFT code (PAW, 480 eV, dipole correction) relaxed up to 6 Å on each side of the interface, and the same atoms of each slab alone, for up to three pairs of endings. The values are those of the pair with the highest work of separation less the cost of its two cuts, which is the potential's less what the bare slabs gain in DFT. That pair's bare substrate is then looked up in a table, made once beforehand, of the slabs that this library's calculations relaxed for the same cut of that face. The lowest in the same cell and on the same k-mesh is taken, unless one on another mesh, or in a smaller cell that tiles this one, is clearly lower. Any with more paired anions is passed over. Here that gives none that is over 0.05 J/m² lower than the search's own. The bare film is the search's own, and may not be its lowest. The film is then joined to the relaxed bare substrate again, as it is wherever under 0.5 J/m² of work is left. On that build the new cell ends 0.52 J/m² below the first, so it's reported, and its positions from the learned potential are that placing's. The single points of both bare slabs are then that build's too, as are the bulk runs that line the slabs up. HSE06's edges are from an earlier build, and keep the places that they have there against the middle of r²SCAN+rVV10's gap. Band edges are those of the unstrained bulk crystals in HSE06, plus any spin–orbit shift, lined up by the atoms' potentials in each slab's middle, and followed to the interface along any field there. The spin–orbit shifts of BiPO₄ are HSE06's own, on that build. They're how far the whole zone's edges move, against the mean potential, when the coupling is turned on.", "check_against_measurements": {"summary": "The valence offsets were compared with published measurements on 103 pairs, whatever face was measured, and the conduction offsets on 40, many of them derived from measured gaps. They were 0.91 and 0.93 eV off (root mean square). Half of the valence offsets were within 0.38 eV, but 19 missed by over 1 eV, and the worst by 3.9 eV. Sorted afterwards, those with a face that is said to be made neutral by a partly filled plane, or with a warning of a field, did no better than predicting no change, and those with a gap of over 6 eV were about 1.2 eV off. The work and the dipole are unchecked. About a fifth of the library was added after this comparison: most of its magnets, ordered alloys and semimetals, every crystal of over 24 atoms, and those with Pr, Nd or a noble gas.", "properties": {"valence offset": {"bar": "missed, with a mean error in a change of 0.92 eV, against a bar of 0.35 and 1.76 for predicting no change", "least_change_taken_as_resolved": "0.95 eV"}, "conduction offset": {"bar": "missed, with a mean error in a change of 0.70 eV, against a bar of 0.35 and 1.42 for predicting no change", "least_change_taken_as_resolved": "0.95 eV"}}}, "warnings": ["Nothing tests how far the two crystals would react in time, or whether this interface could be grown. Other faces, endings or oxygen contents can give very different values."], "caution": "Some of these results are doubtful; see the notes after them.", "substrate": {"formula": "V2O5", "space_group": "P2_1/m", "lattice_lengths_A": [6.248, 3.549, 6.996], "face": "(001)", "cells_in_the_ending": 1, "outer_planes_before_relaxing": "O, VO at 1.5 Å, O₂ at 2.2 Å, V at 2.8 Å", "on_the_relaxed_bare_face": "each element's outermost atom lies at a depth of 0.0 Å for O and 1.5 Å for V", "hse06_gap_eV": 2.83, "r2scan_rvv10_gap_without_spin_orbit_coupling_eV": 1.74, "spin_orbit_coupling_included": false, "bare_ionisation_energy_eV": 9.73, "bare_electron_affinity_eV": 6.9}, "film": {"formula": "BiPO4", "space_group": "P3_121", "lattice_lengths_A": [6.953, 6.953, 6.444], "face": "(10-10)", "cells_in_the_ending": 1, "outer_planes_before_relaxing": "O, BiO at 0.8 Å, PO at 1.3 Å, O at 2.4 Å (the cut goes through a plane of Bi₂PO₂, and leaves it partly filled, with BiPO)", "on_the_relaxed_bare_face": "each element's outermost atom lies at a depth of 0.0 Å for O, 1.0 Å for P and 1.4 Å for Bi", "note": "The lattice lengths are the unstrained crystal's, and the bare levels the strained film's.", "hse06_gap_eV": 4.91, "r2scan_rvv10_gap_without_spin_orbit_coupling_eV": 4.89, "spin_orbit_coupling_included": true, "bare_ionisation_energy_eV": 8.99, "bare_electron_affinity_eV": 4.08}, "fit": "1 cell of BiPO₄(10-10) on 2 of V₂O₅(001), with [0001] along [100], in 44.4 Å² and 138 atoms; the film is strained by +2.1% and −3.0% in the plane and +0.4% along its normal", "values": {"valence_offset_eV": null, "conduction_offset_eV": null, "work_of_separation_J_per_m2": null, "shortest_distance_across_A": 2.6, "interface_dipole_eV": null, "alignment": null}, "standard_errors": {}, "definitions": {"valence_offset_eV": "The film's valence edge less the substrate's.", "conduction_offset_eV": "The film's conduction edge less the substrate's.", "work_of_separation_J_per_m2": "The energy to part the interface into two relaxed slabs, with the film still strained.", "shortest_distance_across_A": "The shortest distance between an atom of the substrate and one of the film.", "interface_dipole_eV": "How far joining raises the film's levels against the substrate's, from where a common vacuum level puts them."}, "search": ["V₂O₅ ends, before relaxing and in one cell of its face, in O, VO at 1.5 Å, O₂ at 2.2 Å, V at 2.8 Å", "BiPO₄ ends, before relaxing and in one cell of its face, in O, BiO at 0.8 Å, PO at 1.3 Å, O at 2.4 Å (the cut goes through a plane of Bi₂PO₂, and leaves it partly filled, with BiPO)", "BiPO₄ is chiral, and the search may have laid it in either hand"], "other_endings": [], "bonding": "shortest distance across 2.60 Å (Bi–O, the film's atom first); contacts within 1.17 times their covalent radii and 0.7 Å of both atoms' shortest: none", "structure": {"cell_A": [[0.0, 6.248, 0.0], [-7.098, 0.0, 0.0], [0.0, 0.0, 53.76]], "symbols": "O O V O O V O O V O O V O O O O V O O V O O V O O V O O O O V O O V O O V O O V O O O O V O O V O O V O O V O O O O V O O V O O V O O V O O O O V O O V O O V O O V O O O O Bi P O O O O Bi P O O O O O P Bi O O Bi P O O O O O Bi P O O O O O P Bi O O Bi P O O O O O Bi P O O O O P Bi O O", "substrate_atoms": 84, "positions_from_the_learned_potential_A": [[-0.88, 1.88, 7.37], [-0.89, 5.88, 8.75], [-0.89, 1.48, 8.87], [-2.66, 1.51, 9.49], [-0.89, 3.38, 9.62], [-0.89, 4.91, 10.17], [-2.66, 5.21, 10.63], [-0.89, 0.82, 11.11], [-2.67, 1.13, 11.56], [-2.66, 2.66, 12.09], [-0.89, 4.53, 12.26], [-2.66, 4.57, 12.86], [-2.66, 0.15, 12.99], [-0.89, 1.95, 14.36], [-2.66, 4.15, 14.37], [-0.89, 5.95, 15.74], [-0.89, 1.55, 15.89], [-2.66, 1.56, 16.49], [-0.89, 3.43, 16.64], [-0.89, 4.97, 17.17], [-2.66, 5.29, 17.64], [-0.89, 0.85, 18.09], [-2.66, 1.16, 18.56], [-2.66, 2.71, 19.09], [-0.89, 4.58, 19.24], [-2.66, 4.58, 19.84], [-2.66, 0.19, 19.99], [-0.89, 1.99, 21.36], [-2.66, 4.18, 21.37], [-0.89, 6.01, 22.74], [-0.89, 1.61, 22.87], [-2.66, 1.63, 23.47], [-0.89, 3.5, 23.63], [-0.89, 5.03, 24.16], [-2.66, 5.35, 24.63], [-0.89, 0.93, 25.09], [-2.66, 1.24, 25.55], [-2.66, 2.77, 26.1], [-0.89, 4.65, 26.25], [-2.66, 4.66, 26.85], [-2.66, 0.27, 26.98], [-2.66, 4.26, 28.35], [-4.43, 1.88, 7.37], [-4.44, 5.88, 8.75], [-4.43, 1.48, 8.87], [-6.21, 1.51, 9.49], [-4.44, 3.38, 9.62], [-4.44, 4.91, 10.17], [-6.21, 5.21, 10.63], [-4.44, 0.82, 11.11], [-6.21, 1.13, 11.56], [-6.21, 2.66, 12.09], [-4.44, 4.53, 12.26], [-6.21, 4.57, 12.86], [-6.21, 0.15, 12.99], [-4.44, 1.95, 14.36], [-6.21, 4.15, 14.37], [-4.44, 5.95, 15.74], [-4.44, 1.55, 15.89], [-6.21, 1.56, 16.49], [-4.44, 3.43, 16.64], [-4.44, 4.97, 17.17], [-6.21, 5.29, 17.64], [-4.44, 0.85, 18.09], [-6.21, 1.16, 18.56], [-6.21, 2.71, 19.09], [-4.44, 4.58, 19.24], [-6.21, 4.58, 19.84], [-6.21, 0.19, 19.99], [-4.44, 1.99, 21.36], [-6.21, 4.18, 21.37], [-4.44, 6.01, 22.74], [-4.44, 1.61, 22.87], [-6.21, 1.63, 23.47], [-4.44, 3.5, 23.63], [-4.44, 5.03, 24.16], [-6.21, 5.35, 24.63], [-4.44, 0.93, 25.09], [-6.21, 1.24, 25.55], [-6.21, 2.77, 26.1], [-4.44, 4.65, 26.25], [-6.21, 4.66, 26.85], [-6.21, 0.27, 26.98], [-6.21, 4.26, 28.35], [-5.69, 5.28, 46.2], [-0.39, 3.38, 46.39], [-6.88, 1.56, 45.4], [-6.67, 4.38, 45.48], [-6.07, 3.31, 44.41], [-0.6, 5.3, 44.73], [-3.2, 3.45, 44.1], [-1.53, 1.47, 44.12], [-2.17, 5.37, 43.23], [-2.4, 2.47, 43.25], [-1.43, 3.37, 42.43], [-3.23, 1.52, 42.38], [-0.35, 5.7, 41.84], [-3.22, 5.43, 41.07], [-5.77, 1.16, 40.88], [-7.03, 0.3, 40.62], [-0.09, 3.42, 40.38], [-4.6, 3.47, 40.27], [-1.04, 1.3, 40.26], [-3.64, 1.33, 40.15], [-3.48, 4.45, 39.91], [-2.24, 3.59, 39.63], [-6.81, 5.56, 39.47], [-3.85, 5.33, 38.7], [-6.75, 3.25, 38.17], [-5.0, 1.39, 38.02], [-5.6, 5.51, 37.25], [-5.88, 2.39, 37.24], [-4.98, 3.38, 36.48], [-6.76, 1.52, 36.33], [-3.87, 5.68, 35.78], [-6.78, 5.45, 35.02], [-2.22, 1.14, 34.85], [-3.48, 0.3, 34.58], [-3.64, 3.42, 34.34], [-1.06, 3.47, 34.22], [-4.59, 1.3, 34.22], [-0.09, 1.33, 34.11], [-7.09, 4.51, 33.85], [-5.82, 3.71, 33.43], [-3.26, 5.54, 33.42], [-0.44, 5.42, 32.71], [-3.44, 3.29, 31.87], [-1.76, 1.45, 32.26], [-2.15, 5.83, 31.09], [-2.28, 2.48, 31.21], [-1.14, 3.47, 30.86], [-2.73, 1.63, 30.04], [-0.14, 6.07, 30.11], [-6.05, 1.44, 31.74], [-5.93, 0.59, 30.4], [-5.88, 3.44, 30.82], [-5.72, 1.75, 29.39], [-4.8, 5.83, 30.5]], "relaxed_positions_A": [[-0.88, 1.88, 7.37], [-0.89, 5.88, 8.75], [-0.89, 1.48, 8.87], [-2.66, 1.51, 9.49], [-0.89, 3.38, 9.62], [-0.89, 4.91, 10.17], [-2.66, 5.21, 10.63], [-0.89, 0.82, 11.11], [-2.67, 1.13, 11.56], [-2.66, 2.66, 12.09], [-0.89, 4.53, 12.26], [-2.66, 4.57, 12.86], [-2.66, 0.15, 12.99], [-0.89, 1.95, 14.36], [-2.66, 4.15, 14.37], [-0.89, 5.95, 15.74], [-0.89, 1.55, 15.89], [-2.66, 1.56, 16.49], [-0.89, 3.43, 16.64], [-0.89, 4.97, 17.17], [-2.66, 5.29, 17.64], [-0.89, 0.85, 18.09], [-2.66, 1.16, 18.56], [-2.66, 2.71, 19.09], [-0.89, 4.58, 19.24], [-2.66, 4.58, 19.84], [-2.66, 0.19, 19.99], [-0.89, 1.99, 21.36], [-2.66, 4.18, 21.37], [-0.89, 6.0, 22.74], [-0.89, 1.61, 22.87], [-2.67, 1.63, 23.48], [-0.9, 3.49, 23.63], [-0.9, 5.03, 24.16], [-2.67, 5.34, 24.63], [-0.9, 0.93, 25.09], [-2.67, 1.24, 25.56], [-2.67, 2.77, 26.13], [-0.9, 4.64, 26.25], [-2.68, 4.67, 26.86], [-2.67, 0.26, 26.98], [-2.7, 4.32, 28.39], [-4.43, 1.88, 7.37], [-4.44, 5.88, 8.75], [-4.43, 1.48, 8.87], [-6.21, 1.51, 9.49], [-4.44, 3.38, 9.62], [-4.44, 4.91, 10.17], [-6.21, 5.21, 10.63], [-4.44, 0.82, 11.11], [-6.21, 1.13, 11.56], [-6.21, 2.66, 12.09], [-4.44, 4.53, 12.26], [-6.21, 4.57, 12.86], [-6.21, 0.15, 12.99], [-4.44, 1.95, 14.36], [-6.21, 4.15, 14.37], [-4.44, 5.95, 15.74], [-4.44, 1.55, 15.89], [-6.21, 1.56, 16.49], [-4.44, 3.43, 16.64], [-4.44, 4.97, 17.17], [-6.21, 5.29, 17.64], [-4.44, 0.85, 18.09], [-6.21, 1.16, 18.56], [-6.21, 2.71, 19.09], [-4.44, 4.58, 19.24], [-6.21, 4.58, 19.84], [-6.21, 0.19, 19.99], [-4.44, 1.99, 21.36], [-6.21, 4.18, 21.37], [-4.45, 6.01, 22.74], [-4.44, 1.61, 22.87], [-6.22, 1.62, 23.47], [-4.44, 3.49, 23.63], [-4.44, 5.03, 24.16], [-6.22, 5.33, 24.64], [-4.44, 0.93, 25.09], [-6.22, 1.23, 25.55], [-6.22, 2.77, 26.09], [-4.44, 4.64, 26.24], [-6.23, 4.67, 26.82], [-6.22, 0.25, 26.97], [-6.22, 4.23, 28.33], [-5.67, 5.28, 46.15], [-0.37, 3.38, 46.35], [-6.87, 1.55, 45.35], [-6.66, 4.37, 45.44], [-6.06, 3.3, 44.36], [-0.58, 5.29, 44.68], [-3.19, 3.44, 44.05], [-1.52, 1.47, 44.07], [-2.16, 5.36, 43.18], [-2.39, 2.46, 43.2], [-1.42, 3.37, 42.38], [-3.21, 1.51, 42.33], [-0.34, 5.69, 41.8], [-3.21, 5.43, 41.02], [-5.76, 1.15, 40.83], [-7.01, 0.29, 40.58], [-0.08, 3.42, 40.34], [-4.59, 3.46, 40.22], [-1.03, 1.29, 40.22], [-3.63, 1.33, 40.1], [-3.47, 4.45, 39.87], [-2.23, 3.59, 39.59], [-6.8, 5.55, 39.42], [-3.84, 5.32, 38.66], [-6.73, 3.24, 38.12], [-4.99, 1.39, 37.98], [-5.58, 5.51, 37.2], [-5.87, 2.38, 37.2], [-4.97, 3.37, 36.43], [-6.75, 1.52, 36.28], [-3.86, 5.68, 35.74], [-6.77, 5.44, 34.97], [-2.21, 1.14, 34.81], [-3.47, 0.29, 34.53], [-3.63, 3.42, 34.3], [-1.04, 3.46, 34.18], [-4.58, 1.29, 34.17], [-0.08, 1.33, 34.06], [-7.08, 4.5, 33.81], [-5.8, 3.69, 33.42], [-3.25, 5.54, 33.38], [-0.41, 5.4, 32.66], [-3.41, 3.28, 31.81], [-1.75, 1.44, 32.21], [-2.14, 5.81, 31.04], [-2.25, 2.47, 31.15], [-1.11, 3.46, 30.81], [-2.7, 1.62, 29.98], [-0.14, 6.12, 30.05], [-6.03, 1.42, 31.72], [-5.92, 0.6, 30.38], [-5.85, 3.46, 30.78], [-5.67, 1.76, 29.36], [-4.8, 5.81, 30.46]], "largest_force_eV_per_A": 0.017}, "notes_on_the_results": {"warnings": ["The slab of BiPO₄ carries a field. The values are less sure for that.", "BiPO₄'s bare levels, and so the dipole, are those of its partly filled plane, and may be far from a real surface's. So may the line-up, where the crystals hardly bond.", "The joined cell has rearranged, moving an atom of Bi in BiPO₄ by 2.9 Å, and another search could end elsewhere.", "Alone, the slab of BiPO₄ has rearranged, moving an atom of Bi by 2.8 Å, much as in the joined cell. Its bare levels are that slab's, and the work is measured against it.", "The comparison with measurements had each search's own bare slabs and joined cell, so it doesn't test a work that is found this way.", "The comparison with measurements had no search of the whole zone, and took every spin–orbit shift from r²SCAN, so it doesn't test how the edges of BiPO₄ are found here."], "why_null": "Values of valence_offset_eV, conduction_offset_eV, work_of_separation_J_per_m2, interface_dipole_eV and alignment that aren't known to be sound are left out."}, "run_times": ["structure search with the learned potential PET-MAD and D3 (138 atoms): 578 s on 16 vCPUs (AMD EPYC).", "r²SCAN+rVV10 potentials and edges of a bulk crystal in our DFT code, 2 runs (14 to 18 atoms): 6 to 7 s each on 16 vCPUs (AMD EPYC).", "HSE06 band edges of a bulk crystal in our DFT code, 2 runs (14 to 18 atoms): 11 to 23 s each on 16 vCPUs (AMD EPYC).", "r²SCAN+rVV10 relaxation of a slab in our DFT code, 3 runs (54 to 138 atoms): 32 to 598 s each on 16 vCPUs (AMD EPYC, Intel Xeon).", "r²SCAN+rVV10 single point of a slab in our DFT code, 3 runs (54 to 138 atoms): 28 to 206 s each on 16 vCPUs (AMD EPYC, Intel Xeon).", "r²SCAN+rVV10 single point of a slab in our DFT code, 2 runs (138 atoms): 145 to 306 s each on 16 vCPUs (AMD EPYC, Intel Xeon).", "r²SCAN+rVV10 single point of a slab in our DFT code, 2 runs (54 to 84 atoms): 74 to 163 s each on 8 vCPUs (Intel Xeon).", "potentials and band edges of a bulk crystal in our DFT code, in r²SCAN+rVV10, 2 runs (14 to 18 atoms): 4 to 7 s each on 16 vCPUs (AMD EPYC).", "search of a film's placings with the learned potential PET-MAD and D3 (138 atoms): 78 s on 16 vCPUs (Intel Xeon).", "r²SCAN+rVV10 relaxation of a slab in our DFT code (138 atoms): 228 s on 16 vCPUs (AMD EPYC).", "HSE06 band edges of V₂O₅, at listed points and over the zone, in our DFT code (14 atoms): 12 s on 16 vCPUs (AMD EPYC).", "HSE06 band edges of BiPO₄, at listed points and over the zone, in our DFT code (18 atoms): 28 s on 16 vCPUs (AMD EPYC).", "HSE06 band edges of BiPO₄ over the zone, without and with spin–orbit coupling, each started from r²SCAN, in our DFT code (18 atoms): 442 s on 16 vCPUs (Intel Xeon)."]}